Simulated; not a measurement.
{"series": "Adsorption of the compounds MCp2 on fluorinated monoclinic ZrO₂(-111), with 18.0 F per nm²", "what_changes": "the central atom M", "about": "These values are gathered from the members' own records, and the series may have further members that aren't given here. A pair of members is compared in the methods that have both. The methods disagree on it if two put it in opposite orders, each by more than any stated margin, and it's otherwise too close to tell if one is within that margin. Signs are counted likewise. A percentage is null where the mean size is within the margin. Agreement between methods doesn't show that they're right.", "quantities": [{"quantity": "adsorption energy, in eV", "methods_and_checks": ["Plane-wave PAW DFT, with one adsorbate in a periodic slab's cell. A learned potential proposed the poses, r²SCAN+rVV10 relaxed the best, and the other functionals took its lowest structure, which they relaxed again on metals and left as it was elsewhere, so another form may be lower in them. Each value is for the lowest structure found in which the adsorbate stays whole, counted from the clean slab and the free adsorbate, and is negative for binding. A member that reacted in every start, or in effect in its lowest structure, is missing. Reactions weren't searched for and no barrier was calculated, so a member with no remark on a lower product may be only metastable too. Members can also differ in their cell, as each one's coverage shows, and unlike surfaces in their slab's thickness and in how fully they're ended."], "members": [{"member": "MgCp2", "note": "0.8 per nm²; C bonded to the surface's Zr at 2.43 Å, with 3 Mg–C bonds much stretched, with 3 Zr–F bonds of the slab opened; counted from a metastable form of the clean slab; its class is unchecked against measurements; its own record has a doubt", "r²SCAN+rVV10": -0.99, "rev-vdW-DF2": -0.74, "RPBE-D3": -0.59, "HSE06-D3": -1.2, "ωB97M-V": -0.99}, {"member": "CoCp2", "note": "0.8 per nm²; no bond to the surface, with 2 Zr–F bonds of the slab opened; counted from a metastable form of the clean slab; its class is unchecked against measurements; its own record has a doubt", "r²SCAN+rVV10": -1.15, "rev-vdW-DF2": -1.29, "RPBE-D3": -1.45, "HSE06-D3": -1.18}, {"member": "RuCp2", "note": "0.8 per nm²; Ru bonded to the surface's Zr at 2.86 Å, with 2 Zr–O and 5 Zr–F bonds of the slab opened; counted from a metastable form of the clean slab; its class is unchecked against measurements", "r²SCAN+rVV10": -0.7, "rev-vdW-DF2": -0.78, "RPBE-D3": -1.09, "HSE06-D3": -0.91, "ωB97M-V": -0.65}], "agreement": {"margin": 0.05, "all methods": {"on_each_member's_sign": {"agree": 3, "disagree": 0}, "on_each_pair's_order": {"agree": 1, "disagree": 1, "too_close_to_tell": 1}}, "rev-vdW-DF2 against r²SCAN+rVV10": {"on_each_member's_sign": {"agree": 3, "disagree": 0}, "on_each_pair's_order": {"agree": 2, "disagree": 0, "too_close_to_tell": 1}, "mean_difference": 0.01, "mean_absolute_difference_as_percent_of_the_mean_size": 16.5, "mean_absolute_difference_in_changes_between_members_as_percent_of_their_mean_size": 86.7}, "RPBE-D3 against r²SCAN+rVV10": {"on_each_member's_sign": {"agree": 3, "disagree": 0}, "on_each_pair's_order": {"agree": 2, "disagree": 1}, "mean_difference": -0.0967, "mean_absolute_difference_as_percent_of_the_mean_size": 38.4, "mean_absolute_difference_in_changes_between_members_as_percent_of_their_mean_size": 175.6}, "HSE06-D3 against r²SCAN+rVV10": {"on_each_member's_sign": {"agree": 3, "disagree": 0}, "on_each_pair's_order": {"agree": 2, "disagree": 0, "too_close_to_tell": 1}, "mean_difference": -0.15, "mean_absolute_difference_as_percent_of_the_mean_size": 15.8, "mean_absolute_difference_in_changes_between_members_as_percent_of_their_mean_size": 40.0}, "ωB97M-V against r²SCAN+rVV10": {"on_each_member's_sign": {"agree": 2, "disagree": 0}, "on_each_pair's_order": {"agree": 1, "disagree": 0}, "mean_difference": 0.025, "mean_absolute_difference_as_percent_of_the_mean_size": 3.0, "mean_absolute_difference_in_changes_between_members_as_percent_of_their_mean_size": 17.2}}}]}